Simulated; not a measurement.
{"material": "P4/mmm TiAl(110) on P2₁/c ZnAs₂(100)", "family": "metals on semiconductors and insulators", "design": {"substrate": "ZnAs2", "film": "TiAl", "fit": 1}, "method": "One abrupt interface between two stoichiometric slabs in vacuum, at 0 K, with the film strained to the substrate. Indices are on the axes of each space group's standard setting. Each crystal was relaxed beforehand in r²SCAN+rVV10 in VASP. The learned potential PET-MAD ranked its faces and endings, and with D3 chose the arrangement, and but for magnetic metals and some other magnets set the film's thinning and inner displacements and each slab's far face, which DFT holds as they are. r²SCAN+rVV10 in our DFT code (PAW, 480 eV, dipole correction) relaxed up to 6 Å on each side of the interface, and the same atoms of each slab alone, for up to three pairs of endings. The values are those of the pair with the highest work of separation less the cost of its two cuts, which is the potential's less what the bare slabs gain in DFT. Band edges are those of the unstrained bulk crystals in HSE06, plus any spin–orbit shift from r²SCAN in VASP, lined up by the atoms' potentials in each slab's middle, and followed to the interface along any field there.", "check_against_measurements": {"summary": "The barriers were compared with published measurements on 249 pairs, whatever face was measured and with a pair's two barriers related by its measured gap, and were 0.45 eV off for electrons and 0.53 for holes (root mean square), with the largest misses on wide gaps. Their differences between two substrates under one metal beat predicting none, though for electrons only narrowly without the gaps of over 5 eV, but those between two metals on one substrate didn't: they were 0.44 eV off against 0.38, though 70% of those measured at 0.2 eV or more had the right sign. The works were compared with those of 62 pairs, mostly from liquid drops on ceramics or glass and then raised by 28% (the median by which the solid metals' calculated surface energies exceed their liquids' measured surface tensions), and were 0.76 J/m² too high on average, most of all on nitrides, SiC and diamond, and their differences were worse than predicting none (1.04 against 0.54 J/m²). The dipole is unchecked. Where two metals' barriers were calculated to differ by 0.65 eV or more, the measured difference was typically a third of that, so a ranking of metals is the calculation's, and may not hold in real contacts. The 25 electron barriers that were calculated at 0.6 eV or less, with 1.5 eV or more for holes, were 0.5 eV too low on average. About a fifth of the library was added after this comparison: most of its magnets, ordered alloys and semimetals, every crystal of over 24 atoms, and those with Pr, Nd or a noble gas. Eleven electron barriers with those metals, seven of them Cr's, were then 0.77 eV off, or 0.43 without Cr on BN, which was 2.2 eV too low. Three more were stopped unfinished.", "properties": {"electron barrier": {"bar": "missed, with an error in a change of substrate of 0.63 eV, against a bar of 0.40 and 1.31 for predicting no change", "least_change_taken_as_resolved": "0.65 eV"}, "hole barrier": {"bar": "missed, with an error in a change of substrate of 0.80 eV, against a bar of 0.40 and 1.71 for predicting no change", "least_change_taken_as_resolved": "0.8 eV"}}, "failed": {"a barrier's change between two metals on one substrate": "an error of 0.44 eV, against a bar of 0.40 and 0.38 for predicting no change", "work of separation": "an error in a change of 1.04 J/m², against a bar of 0.45 and 0.54 for predicting no change"}}, "known_limit": "Against measurements of liquid metals on crystals with a gap, this method's works of separation did worse than predicting no change. They are those of ideal, clean faces, and can be many times the measured ones, above all on diamond, SiC and nitrides.", "warnings": ["Nothing tests how far the two crystals would react in time, or whether this interface could be grown. Other faces, endings or oxygen contents can give very different values."], "caution": "Some of these results are doubtful; see the notes after them.", "substrate": {"formula": "ZnAs2", "space_group": "P2_1/c", "lattice_lengths_A": [9.262, 7.651, 7.978], "face": "(100)", "cells_in_the_ending": 1, "outer_planes_before_relaxing": "Zn₂As₂, As₄ at 1.3 Å, Zn₂As₂ at 2.8 Å", "on_the_relaxed_bare_face": "each element's outermost atom lies at a depth of 0.0 Å for As and 0.5 Å for Zn", "hse06_gap_eV": 0.88, "r2scan_rvv10_gap_without_spin_orbit_coupling_eV": 0.49, "spin_orbit_coupling_included": true, "bare_ionisation_energy_eV": 4.61, "bare_electron_affinity_eV": 3.73}, "film": {"formula": "TiAl", "space_group": "P4/mmm", "lattice_lengths_A": [2.806, 2.806, 4.061], "face": "(110)", "cells_in_the_ending": 1, "outer_planes_before_relaxing": "TiAl, TiAl at 2.0 Å", "on_the_relaxed_bare_face": "each element's outermost atom lies at a depth of 0.0 Å for Al and 0.0 Å for Ti", "note": "The lattice lengths are the unstrained crystal's, and the bare levels the strained film's.", "bare_work_function_eV": 4.21}, "fit": "4 cells of TiAl(110) on 1 of ZnAs₂(100), with [1-10] along [010], in 61.0 Å² and 120 atoms; the film is strained by −1.8% and −3.6% in the plane and +2.9% along its normal", "values": {"electron_barrier_eV": 0.24, "hole_barrier_eV": 0.64, "work_of_separation_J_per_m2": 1.57, "shortest_distance_across_A": 2.44, "interface_dipole_eV": 0.24}, "standard_errors": {"electron_barrier_eV": 0.2, "hole_barrier_eV": 0.2, "interface_dipole_eV": 0.2}, "definitions": {"electron_barrier_eV": "The substrate's conduction edge less the Fermi level.", "hole_barrier_eV": "The Fermi level less the substrate's valence edge.", "work_of_separation_J_per_m2": "The energy to part the interface into two relaxed slabs, with the film still strained.", "shortest_distance_across_A": "The shortest distance between an atom of the substrate and one of the film.", "interface_dipole_eV": "How far joining raises the film's levels against the substrate's, from where a common vacuum level puts them.", "standard_errors": "Rough allowances for tied endings, a field in a slab, charge in r²SCAN's bands or a semimetal's gap on the k-mesh. They aren't statistical, and leave out the method's own error."}, "search": ["the learned potential PET-MAD, with D3's dispersion, relaxed 32 placings, and has a work of separation of 1.69 J/m² for this one", "ZnAs₂ ends, before relaxing and in one cell of its face, in Zn₂As₂, As₄ at 1.3 Å, Zn₂As₂ at 2.8 Å", "TiAl ends, before relaxing and in one cell of its face, in TiAl, TiAl at 2.0 Å", "TiAl's (110) is (100) on the fcc-like axes that are often used for it"], "other_endings": [], "bonding": "shortest distance across 2.44 Å (Al–As, the film's atom first); contacts within 1.17 times their covalent radii and 0.7 Å of both atoms' shortest: Al–As 3.3 per nm² at 2.44 Å, Al–Zn 6.6 per nm² at 2.62–2.71 Å, Ti–Zn 6.6 per nm² at 2.68 Å, Ti–As 13.1 per nm² at 2.72–3.00 Å", "structure": {"cell_A": [[7.651, 0.0, 0.0], [0.0, 7.978, 0.0], [0.0, 0.0, 50.4]], "symbols": "Zn Zn As As As As As As Zn Zn As As As As Zn Zn As As As As As As Zn Zn Zn Zn As As As As As As Zn Zn As As As As Zn Zn As As As As As As Zn Zn Zn Zn As As As As As As Zn Zn As As As As Zn Zn As As As As As As Zn Zn Ti Al Ti Al Ti Al Ti Al Ti Al Ti Al Ti Al Ti Al Ti Al Ti Al Ti Al Ti Al Ti Al Ti Al Ti Al Ti Al Ti Al Ti Al Ti Al Ti Al Ti Al Ti Al Ti Al Ti Al", "substrate_atoms": 72, "positions_from_the_learned_potential_A": [[4.9, 4.98, 7.18], [6.58, 0.99, 7.18], [4.22, 0.97, 6.63], [7.25, 4.96, 6.63], [3.85, 2.94, 8.06], [7.62, 6.94, 8.06], [3.89, 7.01, 8.12], [7.59, 3.02, 8.11], [1.9, 6.97, 9.52], [1.92, 2.98, 9.52], [5.69, 3.0, 9.67], [5.79, 6.99, 9.68], [1.95, 4.98, 10.86], [1.87, 0.99, 10.86], [5.75, 1.01, 11.02], [5.72, 4.99, 11.03], [3.74, 1.01, 12.42], [0.09, 5.0, 12.42], [3.77, 4.97, 12.46], [0.06, 0.98, 12.46], [3.25, 6.99, 13.75], [0.57, 3.0, 13.75], [3.05, 2.98, 13.78], [0.77, 6.97, 13.78], [4.6, 6.98, 15.78], [6.88, 2.99, 15.78], [4.4, 2.98, 15.81], [7.08, 6.96, 15.81], [3.88, 4.99, 17.1], [7.59, 1.01, 17.1], [3.91, 0.97, 17.14], [7.57, 4.96, 17.14], [1.91, 0.99, 18.57], [1.92, 4.98, 18.57], [5.7, 4.98, 18.69], [5.77, 0.99, 18.69], [1.95, 6.98, 19.91], [1.88, 2.99, 19.91], [5.74, 2.99, 20.04], [5.73, 6.98, 20.04], [3.74, 3.01, 21.46], [0.09, 7.0, 21.46], [3.77, 6.97, 21.5], [0.06, 2.98, 21.5], [3.25, 1.01, 22.79], [0.57, 5.0, 22.79], [3.05, 4.98, 22.82], [0.77, 0.99, 22.82], [4.6, 1.0, 24.83], [6.88, 4.99, 24.83], [4.4, 4.97, 24.86], [7.08, 0.98, 24.86], [3.88, 6.99, 26.15], [7.59, 3.0, 26.15], [3.91, 2.97, 26.19], [7.57, 6.96, 26.19], [1.91, 2.99, 27.64], [1.91, 6.98, 27.64], [5.7, 6.99, 27.72], [5.78, 3.0, 27.72], [1.95, 0.99, 29.02], [1.84, 4.98, 29.03], [5.76, 4.99, 28.99], [5.71, 1.01, 28.98], [3.84, 5.0, 30.45], [7.61, 1.01, 30.48], [3.89, 0.98, 30.54], [7.57, 4.99, 30.58], [2.95, 3.01, 31.66], [0.92, 7.01, 31.68], [3.65, 6.94, 31.83], [0.27, 2.96, 31.82], [5.78, 0.96, 43.77], [0.04, 6.95, 43.76], [3.87, 0.96, 41.74], [5.79, 6.95, 41.77], [5.79, 0.96, 39.71], [3.87, 6.95, 39.71], [3.88, 0.98, 37.71], [5.78, 6.95, 37.68], [5.78, 0.96, 35.62], [3.91, 6.95, 35.7], [3.87, 1.05, 33.5], [5.7, 6.95, 33.65], [5.78, 4.95, 43.77], [0.04, 2.96, 43.76], [3.87, 4.95, 41.74], [5.79, 2.96, 41.77], [5.79, 4.95, 39.71], [3.87, 2.96, 39.71], [3.88, 4.94, 37.71], [5.79, 2.96, 37.68], [5.78, 4.96, 35.62], [3.89, 2.96, 35.65], [3.87, 4.87, 33.52], [5.86, 2.96, 33.65], [1.96, 0.96, 43.77], [3.87, 6.95, 43.76], [0.05, 0.96, 41.74], [1.96, 6.95, 41.77], [1.96, 0.96, 39.71], [0.05, 6.95, 39.71], [0.04, 0.95, 37.7], [1.96, 6.95, 37.68], [1.96, 0.96, 35.68], [0.03, 6.95, 35.65], [0.04, 0.88, 33.52], [2.06, 6.95, 33.88], [1.96, 4.95, 43.77], [3.87, 2.96, 43.76], [0.05, 4.95, 41.74], [1.96, 2.96, 41.77], [1.96, 4.95, 39.71], [0.05, 2.96, 39.71], [0.04, 4.96, 37.71], [1.95, 2.96, 37.68], [1.96, 4.95, 35.68], [0.0, 2.96, 35.7], [0.04, 5.04, 33.51], [1.85, 2.96, 33.88]], "relaxed_positions_A": [[4.9, 4.98, 7.18], [6.58, 0.99, 7.18], [4.22, 0.97, 6.63], [7.25, 4.96, 6.63], [3.85, 2.94, 8.06], [7.62, 6.94, 8.06], [3.89, 7.01, 8.12], [7.59, 3.02, 8.11], [1.9, 6.97, 9.52], [1.92, 2.98, 9.52], [5.69, 3.0, 9.67], [5.79, 6.99, 9.68], [1.95, 4.98, 10.86], [1.87, 0.99, 10.86], [5.75, 1.01, 11.02], [5.72, 4.99, 11.03], [3.74, 1.01, 12.42], [0.09, 5.0, 12.42], [3.77, 4.97, 12.46], [0.06, 0.98, 12.46], [3.25, 6.99, 13.75], [0.57, 3.0, 13.75], [3.05, 2.98, 13.78], [0.77, 6.97, 13.78], [4.6, 6.98, 15.78], [6.88, 2.99, 15.78], [4.4, 2.98, 15.81], [7.08, 6.96, 15.81], [3.88, 4.99, 17.1], [7.59, 1.01, 17.1], [3.91, 0.97, 17.14], [7.57, 4.96, 17.14], [1.91, 0.99, 18.57], [1.92, 4.98, 18.57], [5.7, 4.98, 18.69], [5.77, 0.99, 18.69], [1.95, 6.98, 19.91], [1.88, 2.99, 19.91], [5.74, 2.99, 20.04], [5.73, 6.98, 20.04], [3.74, 3.01, 21.46], [0.09, 7.0, 21.46], [3.77, 6.97, 21.5], [0.06, 2.98, 21.5], [3.25, 1.01, 22.79], [0.57, 5.0, 22.79], [3.05, 4.98, 22.82], [0.77, 0.99, 22.82], [4.6, 1.0, 24.83], [6.88, 4.99, 24.83], [4.4, 4.97, 24.86], [7.08, 0.98, 24.86], [3.88, 6.99, 26.15], [7.59, 3.0, 26.15], [3.91, 2.97, 26.19], [7.57, 6.96, 26.19], [1.92, 2.98, 27.67], [1.91, 6.97, 27.67], [5.7, 6.98, 27.71], [5.78, 3.0, 27.71], [1.95, 0.99, 29.05], [1.88, 4.98, 29.05], [5.76, 4.99, 28.99], [5.73, 1.0, 28.99], [3.86, 4.99, 30.5], [7.63, 1.0, 30.51], [3.89, 0.98, 30.55], [7.6, 4.97, 30.57], [2.9, 2.99, 31.73], [0.97, 6.99, 31.74], [3.69, 6.96, 31.84], [0.2, 2.97, 31.84], [5.77, 0.97, 43.82], [0.03, 6.96, 43.82], [3.86, 0.97, 41.8], [5.77, 6.96, 41.82], [5.77, 0.97, 39.76], [3.86, 6.96, 39.77], [3.87, 1.0, 37.75], [5.76, 6.96, 37.71], [5.77, 0.97, 35.65], [3.9, 6.96, 35.73], [3.83, 1.08, 33.49], [5.68, 6.96, 33.68], [5.77, 4.96, 43.82], [0.03, 2.97, 43.82], [3.86, 4.96, 41.8], [5.77, 2.97, 41.82], [5.77, 4.96, 39.76], [3.86, 2.97, 39.77], [3.87, 4.93, 37.75], [5.78, 2.97, 37.71], [5.77, 4.96, 35.65], [3.89, 2.97, 35.67], [3.84, 4.86, 33.5], [5.86, 2.97, 33.68], [1.94, 0.97, 43.82], [3.85, 6.96, 43.82], [0.03, 0.97, 41.8], [1.94, 6.96, 41.82], [1.94, 0.97, 39.76], [0.03, 6.96, 39.77], [0.02, 0.94, 37.75], [1.96, 6.96, 37.72], [1.94, 0.98, 35.7], [-0.0, 6.96, 35.67], [0.05, 0.87, 33.5], [2.08, 6.96, 33.91], [1.94, 4.96, 43.82], [3.85, 2.97, 43.82], [0.03, 4.96, 41.8], [1.94, 2.97, 41.82], [1.94, 4.96, 39.76], [0.03, 2.97, 39.77], [0.02, 4.99, 37.75], [1.93, 2.97, 37.72], [1.94, 4.96, 35.7], [-0.02, 2.97, 35.73], [0.05, 5.07, 33.49], [1.81, 2.97, 33.91]], "largest_force_eV_per_A": 0.023}, "notes_on_the_results": {"warnings": ["The Fermi level has reached r²SCAN's own conduction band, whose carriers hold it back, so the barriers are less sure. The edges are read just behind the relaxed atoms."]}, "run_times": ["structure search with the learned potential PET-MAD and D3 (120 atoms): 146 s on 16 vCPUs (Intel Xeon).", "r²SCAN+rVV10 potentials and edges of a bulk crystal in our DFT code (24 atoms): 14 s on 16 vCPUs (AMD EPYC).", "HSE06 band edges of a bulk crystal in our DFT code (24 atoms): 10 s on 60 vCPUs (AMD EPYC).", "r²SCAN+rVV10 relaxation of a slab in our DFT code, 3 runs (48 to 120 atoms): 36 to 385 s each on 16 vCPUs (AMD EPYC, Intel Xeon).", "r²SCAN+rVV10 single point of a slab in our DFT code, 3 runs (48 to 120 atoms): 19 to 486 s each on 16 vCPUs (Intel Xeon)."]}